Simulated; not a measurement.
{"formula": "GdSbO4", "space_group": "P2_1/c", "property": "altermagnetism and spin splitting", "method": {"name": "r²SCAN", "program": "dft", "known_error": "Its classing of a given order agreed with a second analysis for all 137 antiferromagnets in our tests, so it is as sure as the calculated order and structure."}, "notes": ["The values leave out spin–orbit coupling.", "The remaining notes are on the crystal's structure and ground state.", "The gap in r²SCAN is typically 20 to 30% too narrow, by our tests.", "r²SCAN can choose the wrong magnetic order, or give one to a crystal that really has none."], "caution": "Some of these results are doubtful; see the notes after them.", "structure": {"cell": {"a": 7.632, "b": 5.408, "c": 7.549, "beta": 99.39}, "sites": [["Gd", "4e", 0.1466, 0.2252, 0.3937], ["Sb", "4e", 0.3372, 0.7314, 0.1957], ["O", "4e", 0.117, 0.5236, 0.1743], ["O", "4e", 0.176, 0.0046, 0.1239], ["O", "4e", 0.3311, 0.6286, 0.9417], ["O", "4e", 0.4363, 0.0912, 0.8034]], "relaxed_in": "r²SCAN", "starting_structure": "a guess, made by putting other elements into another crystal's structure, and relaxing or resizing it with learned potentials"}, "values": {"is_altermagnet": false, "largest_spin_moment_within_a_sphere_μB": 6.85, "best_other_order_less_best_altermagnet_meV_per_magnetic_atom": -0.1}, "ground_state": {"method": "r²SCAN", "program": "dft", "energy_above_hull_meV_per_atom": 0, "magnetic_order": "antiferromagnetic"}, "notes_on_the_results": {"notes": ["In the calculated order, spins are opposed in all of the Gd–Gd pairs at 3.78 Å and in all at 3.83 Å. The real crystal's pattern can be another.", "It isn't an altermagnet, since an inversion takes one spin's atoms to the other's, which makes the two spins' bands the same at every k-point. Of the orders that were searched, the best altermagnet lies within 0.5 meV per Gd of it, which is too close to rank. That compares the best order of each sort on the structure and k-points of the search's rougher runs, and so leaves out what each gains by relaxing."]}}